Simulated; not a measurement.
{"formula": "Ti3NbGa2", "space_group": "P-3m1", "property": "altermagnetism and spin splitting", "method": {"name": "r²SCAN", "program": "dft", "known_error": "Its classing of a given order agreed with a second analysis for all 137 antiferromagnets in our tests, so it is as sure as the calculated order and structure."}, "caution": "The crystal's structure or ground state is in some doubt; see the notes after the results.", "values": {"is_altermagnet": false, "largest_spin_moment_within_a_sphere_μB": 0.46}, "structure": {"cell": {"a": 4.538, "c": 5.419}, "sites": [["Ti", "1a", 0, 0, 0], ["Ti", "2d", "1/3", "2/3", 0.2708], ["Nb", "1b", 0, 0, 0.5], ["Ga", "2d", "1/3", "2/3", 0.7639]], "relaxed_in": "r²SCAN", "starting_structure": "a guess, made by putting other elements into another crystal's structure, and relaxing or resizing it with learned potentials"}, "ground_state": {"method": "r²SCAN", "program": "dft", "energy_above_hull_meV_per_atom": 0, "magnetic_order": "antiferromagnetic"}, "notes_on_the_results": {"notes": ["In the calculated order, spins are opposed in 2/3 of the Ti1–Ti1 pairs at 4.54 Å and in none at 5.42 Å. An element's sites are numbered as they come in the structure. The real crystal's pattern can be another.", "It isn't an altermagnet, since a translation takes one spin's atoms to the other's, which makes the two spins' bands the same at every k-point. None of the orders that were searched is one.", "The remaining notes are on the crystal's structure and ground state.", "DFT often gives a metal weak moments that the real one lacks, so this one's may not be real."]}}